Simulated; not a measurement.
{"formula": "NaAtO3", "space_group": "Pnma", "property": "orbital make-up of the electronic states", "method": {"name": "r²SCAN, with Löwdin's projections of the states", "program": "our DFT code", "known_error": "In our tests on 61 crystals, our DFT code and VASP agreed within 0.05 eV on a centre and 1 point on a share nine times in ten, but another choice of orbitals often changes a share by 10 to 60% of itself, and typically moves a centre by 0.1 eV, or by 0.3 for an early metal's d and 0.7 for a metal's p."}, "notes": ["Our DFT code projects the states on free atoms' orbitals, made orthogonal by Löwdin's method, and our own script averages over energy, so counts and shares are approximate.", "A shell's centre is the mean energy of the middle 80% of its filled states, over all its element's atoms, and its marks are the means around their 10% and 90% points. Its count includes its share of the bonds, so a formally empty shell has one too.", "What a shell has below the lowest energy that is counted, as in the 2s bands of N, O and F, is left out, so its count can be short.", "Energies are from the valence-band top, and states are counted down to −12 eV. A shell may have gaps between its marks, so its centre is a mean and needn't be a level. Weight in a distant band can pull a mark far out, and the centre too.", "The shares of the highest filled and the lowest empty state are means over any states that are degenerate with them. Those within 0.3 eV can differ, since a flatter band nearby can outweigh that state.", "The rest of the states lies in shells that aren't named, such as most elements' outer s, or in no orbital, as between the atoms. Most metals' empty p shells aren't projected on, so their neighbours' counts and shares take in part of that weight.", "These states are calculated without spin–orbit coupling, which would split At 6p.", "The remaining notes are on the crystal's structure and ground state.", "Nearly all the compounds of At from which the hull is built are copies of like elements' compounds, so a missing competing phase is likelier than usual.", "Spin–orbit coupling, left out unless a result names it, is strong in At. In our r²SCAN tests it raised four astatides' formation energies by 0.2 eV per At atom, lowered KAtF₄'s by as much, and narrowed the astatides' gaps by up to 0.9 eV.", "The gap in r²SCAN is typically 20 to 30% too narrow, by our tests.", "With spin–orbit coupling a gap in r²SCAN is usually too narrow, so it needn't be nearer the real one than the gap without."], "structure": {"cell": {"a": 6.336, "b": 7.615, "c": 5.858}, "sites": [["Na", "4a", 0, 0, 0], ["At", "4c", 0.0218, 0.25, 0.4992], ["O", "4c", 0.4011, 0.25, 0.6996], ["O", "8d", 0.1577, 0.5699, 0.6411]], "relaxed_in": "r²SCAN", "starting_structure": "a guess, made by putting other elements into another crystal's structure, with its cell estimated from like compounds, by learned potentials and a fit to DFT's volumes"}, "values": {"filled_shells": {"At 6p": {"electrons_per_atom": 2.1, "centre_eV": -4.38, "lower_mark_eV": -5.3, "upper_mark_eV": -2.5}, "O 2p": {"electrons_per_atom": 5.0, "centre_eV": -1.69, "lower_mark_eV": -4.6, "upper_mark_eV": -0.4}}, "shares_within_0.3_eV_of_the_valence_band_top_percent": {"O 2p": 95, "At 6p": 2, "the rest": 4}, "shares_within_0.3_eV_of_the_conduction_band_bottom_percent": {"At 6p": 53, "O 2p": 30, "the rest": 17}, "shares_of_the_highest_filled_state_percent": {"O 2p": 99, "the rest": 1}, "shares_of_the_lowest_empty_state_percent": {"At 6p": 51, "O 2p": 30, "the rest": 19}}, "ground_state": {"method": "r²SCAN", "program": "our DFT code", "energy_above_hull_meV_per_atom": 0, "magnetic_order": "none"}, "run_times": {"this_property": ["Our DFT code, r²SCAN single point with density of states (20 atoms, 80 k-points, 720-point k-mesh for the density of states): 47 s on 16 vCPUs (Intel Xeon)."]}}